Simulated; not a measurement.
{"material": "I4/mmm SrO₂(001) on R-3m BaNiF₆(10-10)", "family": "junctions of semiconductors and insulators", "design": {"substrate": "BaNiF6", "film": "SrO2", "fit": 1}, "method": "One abrupt interface between two stoichiometric slabs in vacuum, at 0 K, with the film strained to the substrate. Indices are on the axes of each space group's standard setting. Each crystal was relaxed beforehand in r²SCAN+rVV10 in VASP. The learned potential PET-MAD ranked its faces and endings, and with D3 chose the arrangement, and but for magnetic metals and some other magnets set the film's thinning and inner displacements and each slab's far face, which DFT holds as they are. r²SCAN+rVV10 in our DFT code (PAW, 480 eV, dipole correction) relaxed up to 6 Å on each side of the interface, and the same atoms of each slab alone, for up to three pairs of endings. The values are those of the pair with the highest work of separation less the cost of its two cuts, which is the potential's less what the bare slabs gain in DFT. Band edges are those of the unstrained bulk crystals in HSE06, plus any spin–orbit shift from r²SCAN in VASP, lined up by the atoms' potentials in each slab's middle, and followed to the interface along any field there.", "check_against_measurements": {"summary": "The valence offsets were compared with published measurements on 103 pairs, whatever face was measured, and the conduction offsets on 40, many of them derived from measured gaps. They were 0.91 and 0.93 eV off (root mean square). Half of the valence offsets were within 0.38 eV, but 19 missed by over 1 eV, and the worst by 3.9 eV. Sorted afterwards, those with a face that is said to be made neutral by a partly filled plane, or with a warning of a field, did no better than predicting no change, and those with a gap of over 6 eV were about 1.2 eV off. The work and the dipole are unchecked. About a fifth of the library was added after this comparison: most of its magnets, ordered alloys and semimetals, every crystal of over 24 atoms, and those with Pr, Nd or a noble gas.", "properties": {"valence offset": {"bar": "missed, with a mean error in a change of 0.92 eV, against a bar of 0.35 and 1.76 for predicting no change", "least_change_taken_as_resolved": "0.95 eV"}, "conduction offset": {"bar": "missed, with a mean error in a change of 0.70 eV, against a bar of 0.35 and 1.42 for predicting no change", "least_change_taken_as_resolved": "0.95 eV"}}}, "known_limit": "Our DFT code often warns that a k-mesh, which is shifted off Γ, lacks the crystal's symmetry. For 107 bulk crystals with that warning, the HSE06 gaps were within 0.1 eV of VASP's. Its effect on the slabs is untested.", "warnings": ["Nothing tests how far the two crystals would react in time, or whether this interface could be grown. Other faces, endings or oxygen contents can give very different values."], "caution": "Some of these results are doubtful; see the notes after them.", "substrate": {"formula": "BaNiF6", "space_group": "R-3m", "lattice_lengths_A": [7.248, 7.248, 6.913], "face": "(10-10)", "cells_in_the_ending": 1, "outer_planes_before_relaxing": "F, F₂ at 0.7 Å, BaNi at 1.4 Å, F₃ at 2.1 Å (the cut goes through a plane of F₃, and leaves it partly filled, with F)", "on_the_relaxed_bare_face": "each element's outermost atom lies at a depth of 0.0 Å for F, 1.4 Å for Ni and 1.5 Å for Ba", "hse06_gap_eV": 3.98, "r2scan_rvv10_gap_without_spin_orbit_coupling_eV": 2.13, "spin_orbit_coupling_included": true, "bare_ionisation_energy_eV": 10.65, "bare_electron_affinity_eV": 6.66}, "film": {"formula": "SrO2", "space_group": "I4/mmm", "lattice_lengths_A": [3.532, 3.532, 6.64], "face": "(001)", "cells_in_the_ending": 1, "outer_planes_before_relaxing": "O, Sr at 0.7 Å, O at 1.5 Å", "on_the_relaxed_bare_face": "each element's outermost atom lies at a depth of 0.0 Å for O and 0.8 Å for Sr", "note": "The lattice lengths are the unstrained crystal's, and the bare levels the strained film's.", "hse06_gap_eV": 4.7, "r2scan_rvv10_gap_without_spin_orbit_coupling_eV": 3.46, "spin_orbit_coupling_included": true, "bare_ionisation_energy_eV": 6.0, "bare_electron_affinity_eV": 1.3}, "fit": "4 cells of SrO₂(001) on 1 of BaNiF₆(10-10), with [010] along [0001], in 50.1 Å² and 144 atoms; the film is strained by +2.6% and −2.1% in the plane and +0.1% along its normal", "values": {"valence_offset_eV": 2.48, "conduction_offset_eV": 3.21, "work_of_separation_J_per_m2": 0.71, "shortest_distance_across_A": 2.42, "interface_dipole_eV": -2.16, "alignment": "staggered (type II), with the lower conduction edge in BaNiF₆ and the higher valence edge in SrO₂"}, "standard_errors": {}, "definitions": {"valence_offset_eV": "The film's valence edge less the substrate's.", "conduction_offset_eV": "The film's conduction edge less the substrate's.", "work_of_separation_J_per_m2": "The energy to part the interface into two relaxed slabs, with the film still strained.", "shortest_distance_across_A": "The shortest distance between an atom of the substrate and one of the film.", "interface_dipole_eV": "How far joining raises the film's levels against the substrate's, from where a common vacuum level puts them."}, "search": ["the learned potential PET-MAD, with D3's dispersion, relaxed 32 placings, and has a work of separation of 1.00 J/m² for this one", "BaNiF₆ ends, before relaxing and in one cell of its face, in F, F₂ at 0.7 Å, BaNi at 1.4 Å, F₃ at 2.1 Å (the cut goes through a plane of F₃, and leaves it partly filled, with F)", "SrO₂ ends, before relaxing and in one cell of its face, in O, Sr at 0.7 Å, O at 1.5 Å"], "other_endings": [], "bonding": "shortest distance across 2.42 Å (Sr–F, the film's atom first); contacts within 1.17 times their covalent radii and 0.7 Å of both atoms' shortest: Sr–F 14.0 per nm² at 2.42–2.78 Å, O–Ba 2.0 per nm² at 3.19 Å", "structure": {"cell_A": [[6.913, 0.0, 0.0], [0.0, 7.248, 0.0], [0.0, 0.0, 53.76]], "symbols": "F F F Ba Ni F F F F F F Ba Ni F F F F F F Ba Ni F F F F F F Ba Ni F F F F F F Ba Ni F F F F F F Ba Ni F F F F F F Ba Ni F F F F F F Ba Ni F F F F F F Ba Ni F F F O Sr O O Sr O O Sr O O Sr O O Sr O O Sr O O Sr O O Sr O O Sr O O Sr O O Sr O O Sr O O Sr O O Sr O O Sr O O Sr O O Sr O O Sr O O Sr O O Sr O O Sr O O Sr O O Sr O O Sr O", "substrate_atoms": 72, "positions_from_the_learned_potential_A": [[4.55, 0.0, 7.3], [6.7, 1.22, 7.99], [6.72, 6.04, 7.99], [2.16, 0.0, 8.87], [5.65, 0.0, 8.69], [0.1, 3.63, 9.44], [4.6, 5.97, 9.4], [4.59, 1.27, 9.41], [2.23, 4.85, 10.05], [2.23, 2.41, 10.05], [6.69, 0.0, 10.16], [4.68, 3.63, 10.87], [1.19, 3.62, 10.82], [2.38, 7.25, 11.57], [0.16, 2.38, 11.57], [0.16, 4.86, 11.58], [4.5, 1.24, 12.26], [4.51, 6.01, 12.26], [2.29, 3.62, 12.24], [6.9, 0.0, 12.98], [3.45, 0.0, 12.99], [4.7, 3.62, 13.65], [2.4, 6.01, 13.71], [2.4, 1.24, 13.71], [6.82, 4.86, 14.37], [6.82, 2.39, 14.37], [4.52, 7.25, 14.42], [2.3, 3.62, 15.08], [5.76, 3.62, 15.08], [0.09, 7.25, 15.75], [4.7, 2.39, 15.8], [4.7, 4.86, 15.8], [2.21, 1.24, 16.46], [2.21, 6.01, 16.46], [6.82, 3.62, 16.51], [4.61, 7.25, 17.18], [1.15, 7.25, 17.18], [2.4, 3.62, 17.84], [0.09, 6.01, 17.89], [0.09, 1.24, 17.89], [4.52, 4.86, 18.55], [4.52, 2.39, 18.55], [2.21, 7.25, 18.61], [6.91, 3.62, 19.27], [3.46, 3.62, 19.27], [4.7, 7.25, 19.93], [2.4, 2.39, 19.98], [2.4, 4.86, 19.98], [6.82, 1.24, 20.65], [6.82, 6.01, 20.65], [4.52, 3.62, 20.7], [2.31, 7.25, 21.25], [5.76, 7.24, 21.36], [0.06, 3.71, 22.22], [4.7, 6.01, 22.11], [4.71, 1.22, 22.14], [2.15, 4.92, 22.95], [2.13, 2.42, 22.84], [6.86, 7.23, 22.79], [4.54, 3.62, 23.31], [1.13, 3.64, 23.64], [2.39, 0.1, 24.24], [0.04, 2.41, 24.38], [0.07, 4.83, 24.5], [4.48, 1.33, 25.11], [4.47, 5.97, 24.94], [2.25, 3.56, 25.06], [6.86, 0.03, 25.32], [3.41, 7.24, 25.68], [2.28, 5.99, 26.41], [2.28, 1.19, 26.55], [4.46, 7.09, 27.17], [5.66, 0.34, 46.46], [3.94, 2.15, 45.66], [5.67, 0.34, 44.95], [3.93, 2.16, 43.11], [2.21, 3.97, 42.36], [3.94, 2.16, 41.62], [2.21, 3.97, 39.8], [3.94, 2.16, 39.05], [2.21, 3.97, 38.3], [3.94, 2.16, 36.47], [2.21, 3.97, 35.72], [3.94, 2.16, 34.98], [2.21, 3.97, 33.15], [3.91, 2.16, 32.35], [2.2, 3.96, 31.67], [4.1, 2.06, 29.94], [2.01, 3.67, 27.49], [3.83, 2.19, 28.55], [2.21, 0.34, 46.46], [0.48, 2.15, 45.66], [2.21, 0.34, 44.95], [0.47, 2.16, 43.11], [5.66, 3.97, 42.36], [0.48, 2.16, 41.62], [5.67, 3.97, 39.8], [0.48, 2.16, 39.05], [5.67, 3.97, 38.3], [0.48, 2.16, 36.47], [5.67, 3.97, 35.72], [0.48, 2.16, 34.98], [5.67, 3.97, 33.15], [0.51, 2.17, 32.42], [5.7, 3.94, 31.68], [0.66, 2.18, 29.22], [5.61, 3.98, 29.19], [0.0, 2.22, 27.89], [5.66, 3.96, 46.46], [3.94, 5.77, 45.66], [5.67, 3.96, 44.95], [3.93, 5.78, 43.11], [2.21, 0.34, 42.36], [3.94, 5.78, 41.62], [2.21, 0.34, 39.8], [3.94, 5.78, 39.05], [2.21, 0.34, 38.3], [3.94, 5.78, 36.47], [2.21, 0.34, 35.72], [3.94, 5.78, 34.98], [2.21, 0.34, 33.15], [3.92, 5.77, 32.36], [2.16, 0.36, 31.66], [4.11, 5.93, 29.85], [2.32, 0.08, 28.84], [3.41, 5.07, 28.95], [2.21, 3.96, 46.46], [0.48, 5.77, 45.66], [2.21, 3.96, 44.95], [0.47, 5.78, 43.11], [5.66, 0.34, 42.36], [0.48, 5.78, 41.62], [5.67, 0.34, 39.8], [0.48, 5.78, 39.05], [5.67, 0.34, 38.3], [0.48, 5.78, 36.47], [5.67, 0.34, 35.72], [0.48, 5.78, 34.98], [5.67, 0.34, 33.15], [0.5, 5.76, 32.3], [5.7, 0.37, 31.67], [0.42, 5.88, 29.73], [5.75, 0.44, 29.14], [0.29, 5.74, 28.27]], "relaxed_positions_A": [[4.55, 0.0, 7.3], [6.7, 1.22, 7.99], [6.72, 6.04, 7.99], [2.16, 0.0, 8.87], [5.65, 0.0, 8.69], [0.1, 3.63, 9.44], [4.6, 5.97, 9.4], [4.59, 1.27, 9.41], [2.23, 4.85, 10.05], [2.23, 2.41, 10.05], [6.69, 0.0, 10.16], [4.68, 3.63, 10.87], [1.19, 3.62, 10.82], [2.38, 7.25, 11.57], [0.16, 2.38, 11.57], [0.16, 4.86, 11.58], [4.5, 1.24, 12.26], [4.51, 6.01, 12.26], [2.29, 3.62, 12.24], [6.9, 0.0, 12.98], [3.45, 0.0, 12.99], [4.7, 3.62, 13.65], [2.4, 6.01, 13.71], [2.4, 1.24, 13.71], [6.82, 4.86, 14.37], [6.82, 2.39, 14.37], [4.52, 7.25, 14.42], [2.3, 3.62, 15.08], [5.76, 3.62, 15.08], [0.09, 7.25, 15.75], [4.7, 2.39, 15.8], [4.7, 4.86, 15.8], [2.21, 1.24, 16.46], [2.21, 6.01, 16.46], [6.82, 3.62, 16.51], [4.61, 7.25, 17.18], [1.15, 7.25, 17.18], [2.4, 3.62, 17.84], [0.09, 6.01, 17.89], [0.09, 1.24, 17.89], [4.52, 4.86, 18.55], [4.52, 2.39, 18.55], [2.21, 7.25, 18.61], [6.91, 3.62, 19.27], [3.46, 3.62, 19.27], [4.7, 7.25, 19.93], [2.4, 2.39, 19.98], [2.4, 4.86, 19.98], [6.82, 1.24, 20.65], [6.82, 6.01, 20.65], [4.52, 3.62, 20.7], [2.31, 7.25, 21.35], [5.76, 7.24, 21.36], [0.06, 3.69, 22.19], [4.7, 6.01, 22.09], [4.71, 1.23, 22.12], [2.19, 4.9, 22.9], [2.18, 2.41, 22.79], [6.85, 7.23, 22.79], [4.57, 3.63, 23.38], [1.15, 3.63, 23.6], [2.39, 0.07, 24.22], [0.07, 2.39, 24.35], [0.09, 4.81, 24.48], [4.5, 1.31, 25.09], [4.55, 5.91, 24.95], [2.29, 3.56, 25.03], [6.87, 0.01, 25.37], [3.42, 7.23, 25.67], [2.28, 5.99, 26.41], [2.21, 1.21, 26.55], [4.45, 7.09, 27.17], [5.66, 0.32, 46.37], [3.93, 2.14, 45.57], [5.66, 0.33, 44.86], [3.93, 2.15, 43.02], [2.2, 3.96, 42.27], [3.94, 2.14, 41.53], [2.21, 3.96, 39.71], [3.94, 2.14, 38.96], [2.21, 3.96, 38.21], [3.94, 2.14, 36.38], [2.21, 3.96, 35.63], [3.94, 2.14, 34.89], [2.21, 3.96, 33.06], [3.91, 2.15, 32.31], [2.2, 3.96, 31.57], [4.02, 2.06, 29.85], [1.99, 3.68, 27.46], [3.84, 2.21, 28.46], [2.21, 0.32, 46.37], [0.48, 2.14, 45.57], [2.21, 0.33, 44.86], [0.47, 2.15, 43.02], [5.66, 3.96, 42.27], [0.48, 2.14, 41.53], [5.67, 3.96, 39.71], [0.48, 2.14, 38.96], [5.67, 3.96, 38.21], [0.48, 2.14, 36.38], [5.67, 3.96, 35.63], [0.48, 2.14, 34.89], [5.67, 3.96, 33.06], [0.51, 2.16, 32.36], [5.7, 3.92, 31.58], [0.64, 2.21, 29.19], [5.59, 4.0, 29.15], [-0.01, 2.22, 27.86], [5.66, 3.95, 46.37], [3.93, 5.76, 45.57], [5.66, 3.95, 44.86], [3.93, 5.77, 43.02], [2.2, 0.33, 42.27], [3.94, 5.77, 41.53], [2.21, 0.33, 39.71], [3.94, 5.77, 38.96], [2.21, 0.33, 38.21], [3.94, 5.77, 36.38], [2.21, 0.33, 35.63], [3.94, 5.77, 34.89], [2.21, 0.33, 33.06], [3.92, 5.76, 32.32], [2.16, 0.35, 31.56], [4.12, 5.94, 29.78], [2.31, 0.11, 28.83], [3.36, 5.07, 28.96], [2.21, 3.95, 46.37], [0.48, 5.76, 45.57], [2.21, 3.95, 44.86], [0.47, 5.77, 43.02], [5.66, 0.33, 42.27], [0.48, 5.77, 41.53], [5.67, 0.33, 39.71], [0.48, 5.77, 38.96], [5.67, 0.33, 38.21], [0.48, 5.77, 36.38], [5.67, 0.33, 35.63], [0.48, 5.77, 34.89], [5.67, 0.33, 33.06], [0.5, 5.75, 32.24], [5.7, 0.37, 31.58], [0.4, 5.85, 29.64], [5.76, 0.44, 29.12], [0.27, 5.77, 28.17]], "largest_force_eV_per_A": 0.043}, "notes_on_the_results": {"warnings": ["BaNiF₆'s bare levels, and so the dipole, are those of its partly filled plane, and may be far from a real surface's. So may the line-up, where the crystals hardly bond.", "The joined cell has next to no gap in r²SCAN, so the offsets depend on how the states there are filled.", "The joined cell has rearranged, moving an atom of Sr in SrO₂ by 1.6 Å, and another search could end elsewhere."]}, "run_times": ["structure search with the learned potential PET-MAD and D3 (144 atoms): 468 s on 16 vCPUs (AMD EPYC).", "r²SCAN+rVV10 potentials and edges of a bulk crystal in our DFT code, 2 runs (3 to 8 atoms): 6 to 7 s each on 16 vCPUs (AMD EPYC, Intel Xeon).", "HSE06 band edges of a bulk crystal in our DFT code, 2 runs (3 to 8 atoms): 8 to 9 s each on 16 vCPUs (AMD EPYC, Intel Xeon).", "r²SCAN+rVV10 relaxation of a slab in our DFT code, 3 runs (72 to 144 atoms): 28 to 441 s each on 16 vCPUs (AMD EPYC, Intel Xeon).", "r²SCAN+rVV10 single point of a slab in our DFT code, 3 runs (72 to 144 atoms): 119 to 561 s each on 16 vCPUs (Intel Xeon)."]}